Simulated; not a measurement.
{"material": "P4/mmm TaRu(110) on P-1 Te₃SeO₈(001)", "family": "metals on semiconductors and insulators", "design": {"substrate": "Te3SeO8", "film": "TaRu", "fit": 1}, "method": "One abrupt interface between two stoichiometric slabs in vacuum, at 0 K, with the film strained to the substrate. Indices are on the axes of each space group's standard setting. Each crystal was relaxed beforehand in r²SCAN+rVV10 in VASP. The learned potential PET-MAD ranked its faces and endings, and with D3 chose the arrangement, and but for magnetic metals and some other magnets set the film's thinning and inner displacements and each slab's far face, which DFT holds as they are. r²SCAN+rVV10 in our DFT code (PAW, 480 eV, dipole correction) relaxed up to 6 Å on each side of the interface, and the same atoms of each slab alone, for up to three pairs of endings. The values are those of the pair with the highest work of separation less the cost of its two cuts, which is the potential's less what the bare slabs gain in DFT. Band edges are those of the unstrained bulk crystals in HSE06, plus any spin–orbit shift from r²SCAN in VASP, lined up by the atoms' potentials in each slab's middle, and followed to the interface along any field there.", "check_against_measurements": {"summary": "The barriers were compared with published measurements on 249 pairs, whatever face was measured and with a pair's two barriers related by its measured gap, and were 0.45 eV off for electrons and 0.53 for holes (root mean square), with the largest misses on wide gaps. Their differences between two substrates under one metal beat predicting none, though for electrons only narrowly without the gaps of over 5 eV, but those between two metals on one substrate didn't: they were 0.44 eV off against 0.38, though 70% of those measured at 0.2 eV or more had the right sign. The works were compared with those of 62 pairs, mostly from liquid drops on ceramics or glass and then raised by 28% (the median by which the solid metals' calculated surface energies exceed their liquids' measured surface tensions), and were 0.76 J/m² too high on average, most of all on nitrides, SiC and diamond, and their differences were worse than predicting none (1.04 against 0.54 J/m²). The dipole is unchecked. Where two metals' barriers were calculated to differ by 0.65 eV or more, the measured difference was typically a third of that, so a ranking of metals is the calculation's, and may not hold in real contacts. The 25 electron barriers that were calculated at 0.6 eV or less, with 1.5 eV or more for holes, were 0.5 eV too low on average. About a fifth of the library was added after this comparison: most of its magnets, ordered alloys and semimetals, every crystal of over 24 atoms, and those with Pr, Nd or a noble gas. Eleven electron barriers with those metals, seven of them Cr's, were then 0.77 eV off, or 0.43 without Cr on BN, which was 2.2 eV too low. Three more were stopped unfinished.", "properties": {"electron barrier": {"bar": "missed, with an error in a change of substrate of 0.63 eV, against a bar of 0.40 and 1.31 for predicting no change", "least_change_taken_as_resolved": "0.65 eV"}, "hole barrier": {"bar": "missed, with an error in a change of substrate of 0.80 eV, against a bar of 0.40 and 1.71 for predicting no change", "least_change_taken_as_resolved": "0.8 eV"}}, "failed": {"a barrier's change between two metals on one substrate": "an error of 0.44 eV, against a bar of 0.40 and 0.38 for predicting no change", "work of separation": "an error in a change of 1.04 J/m², against a bar of 0.45 and 0.54 for predicting no change"}}, "known_limit": "Against measurements of liquid metals on crystals with a gap, this method's works of separation did worse than predicting no change. They are those of ideal, clean faces, and can be many times the measured ones, above all on diamond, SiC and nitrides.", "warnings": ["Nothing tests how far the two crystals would react in time, or whether this interface could be grown. Other faces, endings or oxygen contents can give very different values."], "caution": "Some of these results are doubtful; see the notes after them.", "substrate": {"formula": "Te3SeO8", "space_group": "P-1", "lattice_lengths_A": [4.82, 6.884, 11.48], "face": "(001)", "cells_in_the_ending": 1, "outer_planes_before_relaxing": "SeO, O at 0.8 Å, TeO₂ at 1.5 Å, TeO₂ at 2.8 Å", "on_the_relaxed_bare_face": "each element's outermost atom lies at a depth of 0.0 Å for O, 0.2 Å for Se and 1.3 Å for Te", "hse06_gap_eV": 3.92, "r2scan_rvv10_gap_without_spin_orbit_coupling_eV": 3.23, "spin_orbit_coupling_included": true, "bare_ionisation_energy_eV": 6.85, "bare_electron_affinity_eV": 2.94}, "film": {"formula": "TaRu", "space_group": "P4/mmm", "lattice_lengths_A": [3.042, 3.042, 3.378], "face": "(110)", "cells_in_the_ending": 1, "outer_planes_before_relaxing": "TaRu, TaRu at 2.2 Å", "on_the_relaxed_bare_face": "each element's outermost atom lies at a depth of 0.0 Å for Ta and 0.2 Å for Ru", "note": "The lattice lengths are the unstrained crystal's, and the bare levels the strained film's.", "bare_work_function_eV": 4.59}, "fit": "4 cells of TaRu(110) on 2 of Te₃SeO₈(001), with [001] along [1-10], in 62.3 Å² and 144 atoms; the film is strained by +4.8% and +2.2% in the plane and −4.8% along its normal", "values": {"electron_barrier_eV": 1.68, "hole_barrier_eV": 2.23, "work_of_separation_J_per_m2": 4.07, "shortest_distance_across_A": 1.8, "interface_dipole_eV": -0.03}, "standard_errors": {}, "definitions": {"electron_barrier_eV": "The substrate's conduction edge less the Fermi level.", "hole_barrier_eV": "The Fermi level less the substrate's valence edge.", "work_of_separation_J_per_m2": "The energy to part the interface into two relaxed slabs, with the film still strained.", "shortest_distance_across_A": "The shortest distance between an atom of the substrate and one of the film.", "interface_dipole_eV": "How far joining raises the film's levels against the substrate's, from where a common vacuum level puts them."}, "search": ["the learned potential PET-MAD, with D3's dispersion, relaxed 32 placings, and has a work of separation of 4.23 J/m² for this one", "Te₃SeO₈ ends, before relaxing and in one cell of its face, in SeO, O at 0.8 Å, TeO₂ at 1.5 Å, TeO₂ at 2.8 Å", "TaRu ends, before relaxing and in one cell of its face, in TaRu, TaRu at 2.2 Å"], "other_endings": [], "bonding": "shortest distance across 1.80 Å (Ta–O, the film's atom first); contacts within 1.17 times their covalent radii and 0.7 Å of both atoms' shortest: Ta–O 11.2 per nm² at 1.80–2.06 Å, Ru–O 4.8 per nm² at 2.03–2.12 Å, Ru–Se 4.8 per nm² at 2.53–2.59 Å, Ta–Se 3.2 per nm² at 2.55–2.56 Å", "structure": {"cell_A": [[-2.445, 6.462, 0.0], [-9.64, 0.0, 0.0], [0.0, 0.0, 48.0]], "symbols": "O Se O Te O O Te O O Te O O O O Te O O Te O O Te O Se O O Se O Te O O Te O O Te O O O O Te O O Te O O Te O Se O O Se O Te O O Te O O Te O O O O Te O O Te O O Te O Se O O Se O Te O O Te O O Te O O O O Te O O Te O O Te O Se O Ta Ru Ta Ru Ta Ru Ta Ru Ta Ru Ta Ru Ta Ru Ta Ru Ta Ru Ta Ru Ta Ru Ta Ru Ta Ru Ta Ru Ta Ru Ta Ru Ta Ru Ta Ru Ta Ru Ta Ru Ta Ru Ta Ru Ta Ru Ta Ru", "substrate_atoms": 96, "positions_from_the_learned_potential_A": [[-3.02, 0.98, 7.26], [-1.79, 2.13, 7.53], [-2.67, 3.5, 8.09], [-11.32, 6.08, 8.62], [-9.73, 5.04, 8.66], [-1.02, 1.57, 8.93], [-8.74, 3.76, 9.91], [-3.54, 0.81, 10.05], [-2.64, 5.16, 10.17], [-2.0, 1.0, 11.26], [-2.48, 2.85, 11.31], [-9.6, 4.71, 11.48], [-3.13, 0.48, 12.73], [-10.22, 2.31, 12.85], [-10.73, 4.14, 12.93], [-0.46, 0.02, 14.02], [-9.19, 4.36, 14.12], [-4.0, 1.39, 14.29], [-2.06, 3.56, 15.24], [-3.0, 0.09, 15.49], [-8.67, 5.53, 15.54], [-10.07, 1.63, 16.13], [-1.32, 3.0, 16.68], [-9.71, 4.16, 16.92], [-7.65, 5.75, 18.43], [-3.95, 0.44, 18.68], [-9.67, 1.82, 19.23], [-8.69, 4.38, 19.81], [-2.27, 3.36, 19.86], [-10.48, 6.35, 20.11], [-1.28, 2.06, 21.07], [-8.17, 5.55, 21.24], [-9.63, 3.43, 21.34], [-11.45, 5.77, 22.42], [-9.52, 1.14, 22.5], [-2.15, 2.97, 22.62], [-7.73, 5.23, 23.91], [-2.75, 0.55, 24.01], [-3.35, 2.35, 24.0], [-10.16, 4.86, 25.03], [-1.87, 2.52, 25.33], [-8.72, 6.07, 25.32], [-9.21, 0.95, 25.43], [-2.75, 4.74, 26.66], [-10.79, 3.72, 26.61], [-8.45, 5.0, 29.39], [-4.56, 1.41, 28.59], [-1.86, 2.4, 28.07], [-7.84, 0.98, 7.26], [-6.61, 2.13, 7.53], [-7.49, 3.5, 8.09], [-6.5, 6.08, 8.62], [-4.91, 5.04, 8.66], [-5.84, 1.57, 8.93], [-3.92, 3.76, 9.91], [-8.36, 0.81, 10.05], [-7.46, 5.16, 10.17], [-6.82, 1.0, 11.26], [-7.3, 2.85, 11.31], [-4.78, 4.71, 11.48], [-7.95, 0.48, 12.73], [-5.4, 2.31, 12.85], [-5.91, 4.14, 12.93], [-5.28, 0.02, 14.02], [-4.37, 4.36, 14.12], [-8.82, 1.39, 14.29], [-6.88, 3.56, 15.24], [-7.82, 0.09, 15.49], [-3.85, 5.53, 15.54], [-5.25, 1.63, 16.13], [-6.14, 3.0, 16.68], [-4.89, 4.16, 16.92], [-2.83, 5.75, 18.43], [-8.77, 0.44, 18.68], [-4.85, 1.82, 19.23], [-3.87, 4.38, 19.81], [-7.09, 3.36, 19.86], [-5.66, 6.35, 20.11], [-6.1, 2.06, 21.07], [-3.35, 5.55, 21.24], [-4.81, 3.43, 21.34], [-6.63, 5.77, 22.42], [-4.7, 1.14, 22.5], [-6.97, 2.97, 22.62], [-3.06, 5.27, 23.92], [-7.33, 0.56, 23.64], [-8.21, 2.24, 24.05], [-5.19, 4.64, 25.46], [-6.83, 2.41, 25.48], [-3.56, 6.25, 25.52], [-4.76, 2.15, 26.92], [-7.91, 4.76, 26.52], [-6.16, 3.71, 26.74], [-4.49, 6.35, 29.26], [-11.15, 5.99, 28.94], [-7.5, 2.08, 29.25], [-4.11, 0.99, 40.74], [-1.49, 0.49, 40.63], [-6.31, 0.45, 38.74], [-6.03, 6.06, 38.64], [-4.19, 1.22, 36.6], [-8.14, 5.27, 36.58], [-6.31, 0.42, 34.54], [-6.07, 6.23, 34.55], [-4.17, 1.21, 32.28], [-8.23, 5.44, 32.53], [-6.49, 0.43, 30.02], [-6.0, 5.9, 30.6], [-5.34, 4.22, 40.74], [-2.71, 3.72, 40.63], [-7.54, 3.68, 38.74], [-4.8, 2.83, 38.64], [-5.41, 4.45, 36.6], [-6.91, 2.04, 36.58], [-7.51, 3.66, 34.53], [-4.74, 2.68, 34.55], [-5.47, 4.42, 32.58], [-6.82, 1.85, 32.48], [-7.47, 3.66, 30.39], [-4.63, 2.97, 30.56], [-10.77, 5.84, 40.74], [-8.15, 5.34, 40.63], [-3.33, 5.29, 38.74], [-10.23, 4.45, 38.64], [-10.85, 6.06, 36.6], [-2.71, 3.66, 36.58], [-3.36, 5.22, 34.4], [-10.31, 4.61, 34.56], [-10.88, 6.06, 32.3], [-2.59, 3.47, 32.52], [-3.38, 5.22, 30.48], [-10.16, 4.29, 30.55], [-9.54, 2.61, 40.74], [-6.92, 2.11, 40.63], [-2.1, 2.06, 38.74], [-9.01, 1.22, 38.64], [-9.62, 2.83, 36.6], [-1.48, 0.43, 36.58], [-2.05, 2.04, 34.57], [-8.97, 1.06, 34.54], [-9.56, 2.88, 32.62], [-1.53, 0.56, 32.46], [-2.08, 2.0, 29.84], [-9.03, 1.48, 30.57]], "relaxed_positions_A": [[-3.02, 0.98, 7.26], [-1.79, 2.13, 7.53], [-2.67, 3.5, 8.09], [-11.32, 6.08, 8.62], [-9.73, 5.04, 8.66], [-1.02, 1.57, 8.93], [-8.74, 3.76, 9.91], [-3.54, 0.81, 10.05], [-2.64, 5.16, 10.17], [-2.0, 1.0, 11.26], [-2.48, 2.85, 11.31], [-9.6, 4.71, 11.48], [-3.13, 0.48, 12.73], [-10.22, 2.31, 12.85], [-10.73, 4.14, 12.93], [-0.46, 0.02, 14.02], [-9.19, 4.36, 14.12], [-4.0, 1.39, 14.29], [-2.06, 3.56, 15.24], [-3.0, 0.09, 15.49], [-8.67, 5.53, 15.54], [-10.07, 1.63, 16.13], [-1.32, 3.0, 16.68], [-9.71, 4.16, 16.92], [-7.65, 5.75, 18.43], [-3.95, 0.44, 18.68], [-9.67, 1.82, 19.23], [-8.69, 4.38, 19.81], [-2.27, 3.36, 19.86], [-10.48, 6.35, 20.11], [-1.28, 2.06, 21.07], [-8.17, 5.55, 21.24], [-9.63, 3.43, 21.34], [-11.45, 5.77, 22.42], [-9.52, 1.14, 22.5], [-2.15, 2.97, 22.62], [-7.73, 5.24, 23.89], [-2.77, 0.54, 23.98], [-3.3, 2.34, 24.02], [-10.13, 4.85, 24.95], [-1.81, 2.46, 25.33], [-8.7, 6.07, 25.3], [-9.18, 0.85, 25.49], [-2.75, 4.62, 26.56], [-10.69, 3.74, 26.54], [-8.13, 4.97, 29.41], [-4.16, 1.34, 28.39], [-1.3, 2.47, 28.29], [-7.84, 0.98, 7.26], [-6.61, 2.13, 7.53], [-7.49, 3.5, 8.09], [-6.5, 6.08, 8.62], [-4.91, 5.04, 8.66], [-5.84, 1.57, 8.93], [-3.92, 3.76, 9.91], [-8.36, 0.81, 10.05], [-7.46, 5.16, 10.17], [-6.82, 1.0, 11.26], [-7.3, 2.85, 11.31], [-4.78, 4.71, 11.48], [-7.95, 0.48, 12.73], [-5.4, 2.31, 12.85], [-5.91, 4.14, 12.93], [-5.28, 0.02, 14.02], [-4.37, 4.36, 14.12], [-8.82, 1.39, 14.29], [-6.88, 3.56, 15.24], [-7.82, 0.09, 15.49], [-3.85, 5.53, 15.54], [-5.25, 1.63, 16.13], [-6.14, 3.0, 16.68], [-4.89, 4.16, 16.92], [-2.83, 5.75, 18.43], [-8.77, 0.44, 18.68], [-4.85, 1.82, 19.23], [-3.87, 4.38, 19.81], [-7.09, 3.36, 19.86], [-5.66, 6.35, 20.11], [-6.1, 2.06, 21.07], [-3.35, 5.55, 21.24], [-4.81, 3.43, 21.34], [-6.63, 5.77, 22.42], [-4.7, 1.14, 22.5], [-6.97, 2.97, 22.62], [-3.05, 5.29, 23.89], [-7.35, 0.56, 23.58], [-8.2, 2.23, 24.0], [-5.2, 4.57, 25.4], [-6.86, 2.39, 25.42], [-3.53, 6.19, 25.55], [-4.75, 2.1, 26.78], [-7.89, 4.77, 26.48], [-6.14, 3.65, 26.67], [-4.12, 6.45, 29.4], [-10.82, 5.93, 28.62], [-6.96, 1.98, 29.48], [-3.65, 0.91, 40.82], [-1.03, 0.41, 40.7], [-5.85, 0.37, 38.81], [-5.57, 5.98, 38.71], [-3.73, 1.13, 36.68], [-7.68, 5.19, 36.66], [-5.81, 0.35, 34.66], [-5.56, 5.92, 34.61], [-3.69, 1.14, 32.49], [-7.77, 5.27, 32.6], [-5.8, 0.39, 30.1], [-5.66, 6.02, 30.64], [-4.88, 4.14, 40.82], [-2.26, 3.64, 40.7], [-7.08, 3.6, 38.81], [-4.34, 2.75, 38.71], [-4.96, 4.36, 36.68], [-6.46, 1.96, 36.66], [-7.09, 3.57, 34.5], [-4.36, 2.86, 34.62], [-4.99, 4.32, 32.42], [-6.31, 1.76, 32.56], [-7.2, 3.64, 30.47], [-3.97, 2.75, 30.54], [-10.31, 5.76, 40.82], [-7.69, 5.26, 40.7], [-2.87, 5.21, 38.81], [-9.78, 4.37, 38.71], [-10.39, 5.98, 36.68], [-2.25, 3.58, 36.66], [-2.85, 5.16, 34.61], [-9.75, 4.33, 34.65], [-10.39, 6.03, 32.58], [-2.2, 3.66, 32.56], [-2.93, 5.15, 30.31], [-9.87, 4.66, 30.59], [-9.09, 2.53, 40.82], [-6.47, 2.02, 40.7], [-1.65, 1.98, 38.81], [-8.55, 1.14, 38.71], [-9.16, 2.75, 36.68], [-1.03, 0.34, 36.66], [-1.65, 1.95, 34.55], [-8.61, 1.28, 34.61], [-9.27, 2.77, 32.4], [-0.97, 0.13, 32.57], [-1.53, 1.92, 29.99], [-8.47, 1.06, 30.65]], "largest_force_eV_per_A": 0.1}, "notes_on_the_results": {"warnings": ["The joined cell has rearranged, moving an atom of O in Te₃SeO₈ by 3.1 Å, and another search could end elsewhere.", "The crystals have begun to react or mix, and the values include that. These atoms have lost at least half of their shortest bonds to their own crystal, and are bonded to the other: 4 O of Te₃SeO₈ (from Se to Ta), 1 Se of Te₃SeO₈ (from O to Ta) and 1 Se of Te₃SeO₈ (from O to Ru)."]}, "run_times": ["structure search with the learned potential PET-MAD and D3 (144 atoms): 530 s on 16 vCPUs (AMD EPYC).", "r²SCAN+rVV10 potentials and edges of a bulk crystal in our DFT code (24 atoms): 10 s on 16 vCPUs (AMD EPYC).", "HSE06 band edges of a bulk crystal in our DFT code (24 atoms): 25 s on 16 vCPUs (AMD EPYC).", "r²SCAN+rVV10 relaxation of a slab in our DFT code, 4 runs (48 to 144 atoms): 138 to 1,558 s each on 16 vCPUs (Intel Xeon).", "r²SCAN+rVV10 single point of a slab in our DFT code (144 atoms): 212 s on 60 vCPUs (AMD EPYC).", "r²SCAN+rVV10 single point of a slab in our DFT code, 2 runs (48 to 96 atoms): 76 to 164 s each on 16 vCPUs (AMD EPYC, Intel Xeon)."]}